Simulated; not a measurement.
{"formula": "Ba5Sb2O10", "space_group": "Cmc2_1", "property": "lattice thermal conductivity", "of": {"temperature_K": 300}, "method": {"name": "harmonic phonons by finite displacements in r²SCAN", "program": "Our DFT code for the forces and phonopy 4.13 for the interpolation, with our own scripts for the force constants and sums", "known_error": "In our tests of r²SCAN, 11 of 136 crystals with a measured structure had an imaginary mode, and in 7 crystals whose lowest mode was at 20i to 73i cm⁻¹, VASP's lay within 9 cm⁻¹ of it."}, "notes": ["Wavevectors q are in the reciprocal axes of the conventional cell. After ≡ comes the shortest equivalent one.", "The values leave out spin–orbit coupling.", "The remaining notes are on the crystal's structure and ground state.", "The gap in r²SCAN is typically 20 to 30% too narrow, by our tests."], "caution": "Some of these results are doubtful; see the notes after them.", "values": {"conductivity_W_per_m_K": null}, "structure": {"cell": {"a": 6.085, "b": 10.578, "c": 18.121}, "sites": [["Ba", "4a", 0, 0.0019, 0], ["Ba", "4a", 0, 0.0066, 0.2619], ["Ba", "4a", 0, 0.3175, 0.1107], ["Ba", "4a", 0, 0.3294, 0.8813], ["Ba", "4a", 0, 0.3406, 0.6514], ["Sb", "4a", 0, 0.3304, 0.4596], ["Sb", "4a", 0, 0.3422, 0.3015], ["O", "4a", 0, 0.0682, 0.1305], ["O", "4a", 0, 0.1937, 0.3743], ["O", "4a", 0, 0.4806, 0.5205], ["O", "4a", 0, 0.4933, 0.7548], ["O", "8b", 0.2154, 0.4075, 0.3836], ["O", "8b", 0.2323, 0.2403, 0.5099], ["O", "8b", 0.2423, 0.2755, 0.2444]], "relaxed_in": "r²SCAN", "starting_structure": "a guess, made by putting other elements into another crystal's structure, and relaxing or resizing it with learned potentials"}, "ground_state": {"method": "r²SCAN", "program": "our DFT code", "energy_above_hull_meV_per_atom": 0, "magnetic_order": "none"}, "notes_on_the_results": {"notes": ["No conductivity was calculated, since the Boltzmann equation needs every phonon to be real.", "There are imaginary modes at 6 of the 6 wavevectors that were calculated. The lowest calculated mode is 68i cm⁻¹ at the zone-boundary point q = (1, 0, 0) ≡ (0, 1, 0). It has 63% of its kinetic energy on O and 35% on Ba, and moves the atoms mostly along a. O moves furthest. So the crystal would distort at 0 K, unless zero-point motion prevents it. Heat can make such a structure stable, which harmonic phonons can't show."]}, "run_times": {"this_property": ["Our DFT code, r²SCAN single point, 259 runs: from 19 s (34 atoms, 64 k-points) to 3.6 min (68 atoms, 32 k-points) on 16 vCPUs, summing to 5.9 h.", "Our DFT code, r²SCAN DFPT permittivity and Born charges with their ground state (34 atoms, 24 k-points, further k-points of its own for the field's response): 65 s on 16 vCPUs (Intel Xeon).", "phonopy, phonon spectrum and thermal properties from given force constants (34 atoms): 18 s on 4 vCPUs (Intel Xeon).", "phonopy, phonon density of states from given force constants (34 atoms): 4 s on 4 vCPUs (Intel Xeon).", "Together these used 95 vCPU-hours."]}}